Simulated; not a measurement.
{"series": "One layer of H-WTe₂ on one polar layer", "what_changes": "the polar layer, and with it that layer's strain", "about": "These values are gathered from the members' own records, and the series may have further members that aren't given here. A pair of members is compared in the methods that have both. The methods disagree on it if two put it in opposite orders, each by more than any stated margin, and it's otherwise too close to tell if one is within that margin. Signs are counted likewise. A percentage is null where the mean size is within the margin. Agreement between methods doesn't show that they're right.", "quantities": [{"quantity": "the change in energy as the polar layer's dipole turns towards the semiconductor, in meV/Å²", "methods_and_checks": ["Plane-wave PAW DFT in VASP, for free-standing layers with static nuclei, each in its method's own structure. Any values in HSE06 or the RPA are instead single points on the r²SCAN+rVV10 structures. Each layer's type of structure is assumed, and it may never have been made in that form. These junctions weren't checked against measurements."], "members": [{"member": "CuInP₂S₆, strained by +0.76%", "note": "In rev-vdW-DF2 with spin–orbit coupling a gap is under 0.15 eV, or closed. So small a gap is rough, since the k-mesh and the smearing can move it by a few hundredths of an eV or more. Its own record lists a doubt.", "r²SCAN+rVV10": -1.93, "rev-vdW-DF2": -1.36, "optB86b-vdW": -1.34}, {"note": "In r²SCAN+rVV10, rev-vdW-DF2 and optB86b-vdW a gap is under 0.15 eV, or closed. So small a gap is rough, since the k-mesh and the smearing can move it by a few hundredths of an eV or more. Its own record lists a doubt.", "rev-vdW-DF2": 1.92, "optB86b-vdW": 1.8}, {"note": "In rev-vdW-DF2, rev-vdW-DF2 with spin–orbit coupling and optB86b-vdW a gap is under 0.15 eV, or closed. So small a gap is rough, since the k-mesh and the smearing can move it by a few hundredths of an eV or more. Its own record lists a doubt.", "r²SCAN+rVV10": 1.34, "rev-vdW-DF2": 1.97, "optB86b-vdW": 1.8, "HSE06-D3(BJ)": 1.99}]}, {"quantity": "the change in the potential's step as the polar layer's dipole turns towards the semiconductor, in V", "methods_and_checks": ["Plane-wave PAW DFT in VASP, for free-standing layers with static nuclei, each in its method's own structure. Any values in HSE06 or the RPA are instead single points on the r²SCAN+rVV10 structures. Each layer's type of structure is assumed, and it may never have been made in that form. These junctions weren't checked against measurements."], "members": [{"member": "CuInP₂S₆, strained by +0.76%", "note": "In rev-vdW-DF2 with spin–orbit coupling a gap is under 0.15 eV, or closed. So small a gap is rough, since the k-mesh and the smearing can move it by a few hundredths of an eV or more. Its own record lists a doubt.", "r²SCAN+rVV10": 1.06, "rev-vdW-DF2": 0.876, "optB86b-vdW": 0.874, "HSE06-D3(BJ)": 1.091}, {"note": "In r²SCAN+rVV10, rev-vdW-DF2 and optB86b-vdW a gap is under 0.15 eV, or closed. So small a gap is rough, since the k-mesh and the smearing can move it by a few hundredths of an eV or more. Its own record lists a doubt.", "r²SCAN+rVV10": 2.215, "rev-vdW-DF2": 1.834, "optB86b-vdW": 1.857}, {"note": "In rev-vdW-DF2, rev-vdW-DF2 with spin–orbit coupling and optB86b-vdW a gap is under 0.15 eV, or closed. So small a gap is rough, since the k-mesh and the smearing can move it by a few hundredths of an eV or more. Its own record lists a doubt.", "r²SCAN+rVV10": 3.075, "rev-vdW-DF2": 2.652, "optB86b-vdW": 2.684, "HSE06-D3(BJ)": 3.289}], "agreement": {"margin": 0.01, "all methods": {"on_each_member's_sign": {"agree": 3, "disagree": 0}, "on_each_pair's_order": {"agree": 3, "disagree": 0}}, "rev-vdW-DF2 against r²SCAN+rVV10": {"on_each_member's_sign": {"agree": 3, "disagree": 0}, "on_each_pair's_order": {"agree": 3, "disagree": 0}, "mean_absolute_difference_as_percent_of_the_mean_size": 15.6, "mean_absolute_difference_in_changes_between_members_as_percent_of_their_mean_size": 11.9}, "optB86b-vdW against r²SCAN+rVV10": {"on_each_member's_sign": {"agree": 3, "disagree": 0}, "on_each_pair's_order": {"agree": 3, "disagree": 0}, "mean_difference": -0.312, "mean_absolute_difference_as_percent_of_the_mean_size": 14.7, "mean_absolute_difference_in_changes_between_members_as_percent_of_their_mean_size": 10.2}, "HSE06-D3(BJ) against r²SCAN+rVV10": {"on_each_member's_sign": {"agree": 2, "disagree": 0}, "on_each_pair's_order": {"agree": 1, "disagree": 0}, "mean_absolute_difference_as_percent_of_the_mean_size": 5.9, "mean_absolute_difference_in_changes_between_members_as_percent_of_their_mean_size": 9.1}}}, {"quantity": "the rise of the mean electrostatic potential at the semiconductor's atoms against the polar layer's as the polar layer's dipole turns towards the semiconductor, in V", "methods_and_checks": ["Plane-wave PAW DFT in VASP, for free-standing layers with static nuclei, each in its method's own structure. Any values in HSE06 or the RPA are instead single points on the r²SCAN+rVV10 structures. Each layer's type of structure is assumed, and it may never have been made in that form. These junctions weren't checked against measurements."], "members": [{"member": "CuInP₂S₆, strained by +0.76%", "note": "In rev-vdW-DF2 with spin–orbit coupling a gap is under 0.15 eV, or closed. So small a gap is rough, since the k-mesh and the smearing can move it by a few hundredths of an eV or more. Its own record lists a doubt.", "r²SCAN+rVV10": 0.578, "rev-vdW-DF2": 0.467, "rev-vdW-DF2 with spin–orbit coupling": 0.401, "optB86b-vdW": 0.463, "HSE06": 0.6}, {"note": "In r²SCAN+rVV10, rev-vdW-DF2 and optB86b-vdW a gap is under 0.15 eV, or closed. So small a gap is rough, since the k-mesh and the smearing can move it by a few hundredths of an eV or more. Its own record lists a doubt.", "r²SCAN+rVV10": 0.932, "rev-vdW-DF2": 0.74, "optB86b-vdW": 0.753}, {"note": "In rev-vdW-DF2, rev-vdW-DF2 with spin–orbit coupling and optB86b-vdW a gap is under 0.15 eV, or closed. So small a gap is rough, since the k-mesh and the smearing can move it by a few hundredths of an eV or more. Its own record lists a doubt.", "r²SCAN+rVV10": 1.448, "rev-vdW-DF2": 1.197, "rev-vdW-DF2 with spin–orbit coupling": 1.11, "optB86b-vdW": 1.216, "HSE06": 1.584}], "agreement": {"margin": 0.01, "all methods": {"on_each_member's_sign": {"agree": 3, "disagree": 0}, "on_each_pair's_order": {"agree": 3, "disagree": 0}}, "rev-vdW-DF2 against r²SCAN+rVV10": {"on_each_member's_sign": {"agree": 3, "disagree": 0}, "on_each_pair's_order": {"agree": 3, "disagree": 0}, "mean_difference": -0.185, "mean_absolute_difference_as_percent_of_the_mean_size": 18.7, "mean_absolute_difference_in_changes_between_members_as_percent_of_their_mean_size": 16.1}, "optB86b-vdW against r²SCAN+rVV10": {"on_each_member's_sign": {"agree": 3, "disagree": 0}, "on_each_pair's_order": {"agree": 3, "disagree": 0}, "mean_difference": -0.175, "mean_absolute_difference_as_percent_of_the_mean_size": 17.8, "mean_absolute_difference_in_changes_between_members_as_percent_of_their_mean_size": 13.4}, "rev-vdW-DF2 with spin–orbit coupling against r²SCAN+rVV10": {"on_each_member's_sign": {"agree": 2, "disagree": 0}, "on_each_pair's_order": {"agree": 1, "disagree": 0}, "mean_difference": -0.257, "mean_absolute_difference_as_percent_of_the_mean_size": 25.4, "mean_absolute_difference_in_changes_between_members_as_percent_of_their_mean_size": 18.5}, "HSE06 against r²SCAN+rVV10": {"on_each_member's_sign": {"agree": 2, "disagree": 0}, "on_each_pair's_order": {"agree": 1, "disagree": 0}, "mean_difference": 0.079, "mean_absolute_difference_as_percent_of_the_mean_size": 7.8, "mean_absolute_difference_in_changes_between_members_as_percent_of_their_mean_size": 13.1}}}, {"quantity": "the rise of the semiconductor's valence edge against the polar layer's as the polar layer's dipole turns towards the semiconductor, in eV", "methods_and_checks": ["Plane-wave PAW DFT in VASP, for free-standing layers with static nuclei, each in its method's own structure. Any values in HSE06 or the RPA are instead single points on the r²SCAN+rVV10 structures. Each layer's type of structure is assumed, and it may never have been made in that form. These junctions weren't checked against measurements."], "members": [{"member": "CuInP₂S₆, strained by +0.76%", "note": "In rev-vdW-DF2 with spin–orbit coupling a gap is under 0.15 eV, or closed. So small a gap is rough, since the k-mesh and the smearing can move it by a few hundredths of an eV or more. Its own record lists a doubt.", "r²SCAN+rVV10": -0.493, "rev-vdW-DF2": -0.378, "rev-vdW-DF2 with spin–orbit coupling": -0.276, "optB86b-vdW": -0.376, "HSE06": -0.588}, {"note": "In r²SCAN+rVV10, rev-vdW-DF2 and optB86b-vdW a gap is under 0.15 eV, or closed. So small a gap is rough, since the k-mesh and the smearing can move it by a few hundredths of an eV or more. Its own record lists a doubt.", "rev-vdW-DF2": -0.772, "optB86b-vdW": -0.783}, {"note": "In rev-vdW-DF2, rev-vdW-DF2 with spin–orbit coupling and optB86b-vdW a gap is under 0.15 eV, or closed. So small a gap is rough, since the k-mesh and the smearing can move it by a few hundredths of an eV or more. Its own record lists a doubt.", "r²SCAN+rVV10": -1.461, "rev-vdW-DF2": -1.216, "optB86b-vdW": -1.235, "HSE06": -1.599}], "agreement": {"margin": 0.02, "all methods": {"on_each_member's_sign": {"agree": 3, "disagree": 0}, "on_each_pair's_order": {"agree": 3, "disagree": 0}}, "optB86b-vdW against rev-vdW-DF2": {"on_each_member's_sign": {"agree": 3, "disagree": 0}, "on_each_pair's_order": {"agree": 3, "disagree": 0}, "mean_difference": -0.00933, "mean_absolute_difference_as_percent_of_the_mean_size": 1.4, "mean_absolute_difference_in_changes_between_members_as_percent_of_their_mean_size": 2.5}, "r²SCAN+rVV10 against rev-vdW-DF2": {"on_each_member's_sign": {"agree": 2, "disagree": 0}, "on_each_pair's_order": {"agree": 1, "disagree": 0}, "mean_difference": -0.18, "mean_absolute_difference_as_percent_of_the_mean_size": 22.6, "mean_absolute_difference_in_changes_between_members_as_percent_of_their_mean_size": 15.5}, "HSE06 against rev-vdW-DF2": {"on_each_member's_sign": {"agree": 2, "disagree": 0}, "on_each_pair's_order": {"agree": 1, "disagree": 0}, "mean_difference": -0.296, "mean_absolute_difference_as_percent_of_the_mean_size": 37.2, "mean_absolute_difference_in_changes_between_members_as_percent_of_their_mean_size": 20.6}}}, {"quantity": "the rise of the semiconductor's conduction edge against the polar layer's as the polar layer's dipole turns towards the semiconductor, in eV", "methods_and_checks": ["Plane-wave PAW DFT in VASP, for free-standing layers with static nuclei, each in its method's own structure. Any values in HSE06 or the RPA are instead single points on the r²SCAN+rVV10 structures. Each layer's type of structure is assumed, and it may never have been made in that form. These junctions weren't checked against measurements."], "members": [{"member": "CuInP₂S₆, strained by +0.76%", "note": "In rev-vdW-DF2 with spin–orbit coupling a gap is under 0.15 eV, or closed. So small a gap is rough, since the k-mesh and the smearing can move it by a few hundredths of an eV or more. Its own record lists a doubt.", "r²SCAN+rVV10": -0.625, "rev-vdW-DF2": -0.517, "optB86b-vdW": -0.511, "HSE06": -0.652}, {"note": "In r²SCAN+rVV10, rev-vdW-DF2 and optB86b-vdW a gap is under 0.15 eV, or closed. So small a gap is rough, since the k-mesh and the smearing can move it by a few hundredths of an eV or more. Its own record lists a doubt.", "r²SCAN+rVV10": -0.898, "rev-vdW-DF2": -0.732, "optB86b-vdW": -0.747}, {"note": "In rev-vdW-DF2, rev-vdW-DF2 with spin–orbit coupling and optB86b-vdW a gap is under 0.15 eV, or closed. So small a gap is rough, since the k-mesh and the smearing can move it by a few hundredths of an eV or more. Its own record lists a doubt.", "r²SCAN+rVV10": -1.376, "rev-vdW-DF2": -1.113, "rev-vdW-DF2 with spin–orbit coupling": -1.034, "optB86b-vdW": -1.135, "HSE06": -1.513}], "agreement": {"margin": 0.02, "all methods": {"on_each_member's_sign": {"agree": 3, "disagree": 0}, "on_each_pair's_order": {"agree": 3, "disagree": 0}}, "rev-vdW-DF2 against r²SCAN+rVV10": {"on_each_member's_sign": {"agree": 3, "disagree": 0}, "on_each_pair's_order": {"agree": 3, "disagree": 0}, "mean_difference": 0.179, "mean_absolute_difference_as_percent_of_the_mean_size": 18.5, "mean_absolute_difference_in_changes_between_members_as_percent_of_their_mean_size": 20.6}, "optB86b-vdW against r²SCAN+rVV10": {"on_each_member's_sign": {"agree": 3, "disagree": 0}, "on_each_pair's_order": {"agree": 3, "disagree": 0}, "mean_difference": 0.169, "mean_absolute_difference_as_percent_of_the_mean_size": 17.5, "mean_absolute_difference_in_changes_between_members_as_percent_of_their_mean_size": 16.9}, "HSE06 against r²SCAN+rVV10": {"on_each_member's_sign": {"agree": 2, "disagree": 0}, "on_each_pair's_order": {"agree": 1, "disagree": 0}, "mean_difference": -0.082, "mean_absolute_difference_as_percent_of_the_mean_size": 8.2, "mean_absolute_difference_in_changes_between_members_as_percent_of_their_mean_size": 14.6}}}, {"quantity": "the gap with the dipole towards the semiconductor, in eV", "methods_and_checks": ["Plane-wave PAW DFT in VASP, for free-standing layers with static nuclei, each in its method's own structure. Any values in HSE06 or the RPA are instead single points on the r²SCAN+rVV10 structures. Each layer's type of structure is assumed, and it may never have been made in that form. These junctions weren't checked against measurements."], "members": [{"member": "CuInP₂S₆, strained by +0.76%", "note": "In rev-vdW-DF2 with spin–orbit coupling a gap is under 0.15 eV, or closed. So small a gap is rough, since the k-mesh and the smearing can move it by a few hundredths of an eV or more. Its own record lists a doubt.", "r²SCAN+rVV10": 1.059, "rev-vdW-DF2": 0.769, "rev-vdW-DF2 with spin–orbit coupling": 0.512, "optB86b-vdW": 0.776, "HSE06": 1.416}, {"note": "In r²SCAN+rVV10, rev-vdW-DF2 and optB86b-vdW a gap is under 0.15 eV, or closed. So small a gap is rough, since the k-mesh and the smearing can move it by a few hundredths of an eV or more. Its own record lists a doubt.", "r²SCAN+rVV10": 0.738, "rev-vdW-DF2": 0.573, "optB86b-vdW": 0.588, "HSE06": 1.005}, {"note": "In rev-vdW-DF2, rev-vdW-DF2 with spin–orbit coupling and optB86b-vdW a gap is under 0.15 eV, or closed. So small a gap is rough, since the k-mesh and the smearing can move it by a few hundredths of an eV or more. Its own record lists a doubt.", "r²SCAN+rVV10": 1.182, "rev-vdW-DF2": 1.142, "rev-vdW-DF2 with spin–orbit coupling": 0.815, "optB86b-vdW": 1.153, "HSE06": 1.478}]}, {"quantity": "the gap with the dipole away from the semiconductor, in eV", "methods_and_checks": ["Plane-wave PAW DFT in VASP, for free-standing layers with static nuclei, each in its method's own structure. Any values in HSE06 or the RPA are instead single points on the r²SCAN+rVV10 structures. Each layer's type of structure is assumed, and it may never have been made in that form. These junctions weren't checked against measurements."], "members": [{"member": "CuInP₂S₆, strained by +0.76%", "note": "In rev-vdW-DF2 with spin–orbit coupling a gap is under 0.15 eV, or closed. So small a gap is rough, since the k-mesh and the smearing can move it by a few hundredths of an eV or more. Its own record lists a doubt.", "r²SCAN+rVV10": 0.436, "HSE06": 0.765}, {"note": "In r²SCAN+rVV10, rev-vdW-DF2 and optB86b-vdW a gap is under 0.15 eV, or closed. So small a gap is rough, since the k-mesh and the smearing can move it by a few hundredths of an eV or more. Its own record lists a doubt.", "r²SCAN+rVV10": -0.158, "rev-vdW-DF2": -0.155, "optB86b-vdW": -0.155}, {"note": "In rev-vdW-DF2, rev-vdW-DF2 with spin–orbit coupling and optB86b-vdW a gap is under 0.15 eV, or closed. So small a gap is rough, since the k-mesh and the smearing can move it by a few hundredths of an eV or more. Its own record lists a doubt.", "r²SCAN+rVV10": 0.157, "rev-vdW-DF2 with spin–orbit coupling": -0.038, "HSE06": 0.417}]}]}